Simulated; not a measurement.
{"material": "R-3m Sb(0001) on F-43m BN(110)", "family": "metals on semiconductors and insulators", "design": {"substrate": "BN F-43m", "film": "Sb", "fit": 1}, "method": "One abrupt interface between two stoichiometric slabs in vacuum, at 0 K, with the film strained to the substrate. Indices are on the axes of each space group's standard setting. Each crystal was relaxed beforehand in r²SCAN+rVV10 in VASP. The learned potential PET-MAD ranked its faces and endings, and with D3 chose the arrangement, and but for magnetic metals and some other magnets set the film's thinning and inner displacements and each slab's far face, which DFT holds as they are. r²SCAN+rVV10 in our DFT code (PAW, 480 eV, dipole correction) relaxed up to 6 Å on each side of the interface, and the same atoms of each slab alone, for up to three pairs of endings. The values are those of the pair with the highest work of separation less the cost of its two cuts, which is the potential's less what the bare slabs gain in DFT. Band edges are those of the unstrained bulk crystals in HSE06, plus any spin–orbit shift from r²SCAN in VASP, lined up by the atoms' potentials in each slab's middle, and followed to the interface along any field there.", "check_against_measurements": {"summary": "The barriers were compared with published measurements on 249 pairs, whatever face was measured and with a pair's two barriers related by its measured gap, and were 0.45 eV off for electrons and 0.53 for holes (root mean square), with the largest misses on wide gaps. Their differences between two substrates under one metal beat predicting none, though for electrons only narrowly without the gaps of over 5 eV, but those between two metals on one substrate didn't: they were 0.44 eV off against 0.38, though 70% of those measured at 0.2 eV or more had the right sign. The works were compared with those of 62 pairs, mostly from liquid drops on ceramics or glass and then raised by 28% (the median by which the solid metals' calculated surface energies exceed their liquids' measured surface tensions), and were 0.76 J/m² too high on average, most of all on nitrides, SiC and diamond, and their differences were worse than predicting none (1.04 against 0.54 J/m²). The dipole is unchecked. Where two metals' barriers were calculated to differ by 0.65 eV or more, the measured difference was typically a third of that, so a ranking of metals is the calculation's, and may not hold in real contacts. The 25 electron barriers that were calculated at 0.6 eV or less, with 1.5 eV or more for holes, were 0.5 eV too low on average. About a fifth of the library was added after this comparison: most of its magnets, ordered alloys and semimetals, every crystal of over 24 atoms, and those with Pr, Nd or a noble gas. Eleven electron barriers with those metals, seven of them Cr's, were then 0.77 eV off, or 0.43 without Cr on BN, which was 2.2 eV too low. Three more were stopped unfinished.", "properties": {"electron barrier": {"bar": "missed, with an error in a change of substrate of 0.63 eV, against a bar of 0.40 and 1.31 for predicting no change", "least_change_taken_as_resolved": "0.65 eV"}, "hole barrier": {"bar": "missed, with an error in a change of substrate of 0.80 eV, against a bar of 0.40 and 1.71 for predicting no change", "least_change_taken_as_resolved": "0.8 eV"}}, "failed": {"a barrier's change between two metals on one substrate": "an error of 0.44 eV, against a bar of 0.40 and 0.38 for predicting no change", "work of separation": "an error in a change of 1.04 J/m², against a bar of 0.45 and 0.54 for predicting no change"}}, "known_limit": "Against measurements of liquid metals on crystals with a gap, this method's works of separation did worse than predicting no change. They are those of ideal, clean faces, and can be many times the measured ones, above all on diamond, SiC and nitrides. Our DFT code often warns that a k-mesh, which is shifted off Γ, lacks the crystal's symmetry. For 107 bulk crystals with that warning, the HSE06 gaps were within 0.1 eV of VASP's. Its effect on the slabs is untested.", "warnings": ["Nothing tests how far the two crystals would react in time, or whether this interface could be grown. Other faces, endings or oxygen contents can give very different values."], "caution": "Some of these results are doubtful; see the notes after them.", "substrate": {"formula": "BN", "space_group": "F-43m", "lattice_lengths_A": [3.611, 3.611, 3.611], "face": "(110)", "cells_in_the_ending": 1, "outer_planes_before_relaxing": "BN, BN at 1.3 Å, BN at 2.6 Å", "on_the_relaxed_bare_face": "each element's outermost atom lies at a depth of 0.0 Å for N and 0.2 Å for B", "hse06_gap_eV": 5.79, "r2scan_rvv10_gap_without_spin_orbit_coupling_eV": 4.96, "spin_orbit_coupling_included": false, "bare_ionisation_energy_eV": 7.95, "bare_electron_affinity_eV": 2.15}, "film": {"formula": "Sb", "space_group": "R-3m", "lattice_lengths_A": [4.33, 4.33, 11.337], "face": "(0001)", "cells_in_the_ending": 1, "outer_planes_before_relaxing": "Sb, Sb at 1.5 Å", "note": "The lattice lengths are the unstrained crystal's, and the bare levels the strained film's.", "bare_work_function_eV": 4.07}, "fit": "6 cells of Sb(0001) on 10 of BN(110), with [2-1-10] along [3-32], in 92.2 Å² and 268 atoms; the film is strained by −1.7% and −3.7% in the plane and +3.6% along its normal", "values": {"electron_barrier_eV": 1.84, "hole_barrier_eV": 3.95, "work_of_separation_J_per_m2": 0.28, "shortest_distance_across_A": 3.4, "interface_dipole_eV": 0.08}, "standard_errors": {}, "definitions": {"electron_barrier_eV": "The substrate's conduction edge less the Fermi level.", "hole_barrier_eV": "The Fermi level less the substrate's valence edge.", "work_of_separation_J_per_m2": "The energy to part the interface into two relaxed slabs, with the film still strained.", "shortest_distance_across_A": "The shortest distance between an atom of the substrate and one of the film.", "interface_dipole_eV": "How far joining raises the film's levels against the substrate's, from where a common vacuum level puts them."}, "search": ["the learned potential PET-MAD, with D3's dispersion, relaxed 32 placings, and has a work of separation of 0.37 J/m² for this one", "BN ends, before relaxing and in one cell of its face, in BN, BN at 1.3 Å, BN at 2.6 Å", "Sb ends, before relaxing and in one cell of its face, in Sb, Sb at 1.5 Å"], "other_endings": [], "bonding": "shortest distance across 3.40 Å (Sb–N, the film's atom first); contacts within 1.17 times their covalent radii and 0.7 Å of both atoms' shortest: none", "structure": {"cell_A": [[-7.659, 3.611, 0.0], [-2.553, -10.832, 0.0], [0.0, 0.0, 43.2]], "symbols": "B N B N B N B N B N B N B N B N B N B N B N B N B N B N B N B N B N B N B N B N B N B N B N B N B N B N B N B N B N B N B N B N B N B N B N B N B N B N B N B N B N B N B N B N B N B N B N B N B N B N B N B N B N B N B N B N B N B N B N B N B N B N B N B N B N B N B N B N B N B N B N B N B N B N B N B N B N B N B N B N B N B N B N B N B N B N B N B N B N B N B N B N B N B N B N B N B N B N B N B N B N B N B N B N B N B N B N B N B N B N Sb Sb Sb Sb Sb Sb Sb Sb Sb Sb Sb Sb Sb Sb Sb Sb Sb Sb Sb Sb Sb Sb Sb Sb Sb Sb Sb Sb Sb Sb Sb Sb Sb Sb Sb Sb Sb Sb Sb Sb Sb Sb Sb Sb Sb Sb Sb Sb", "substrate_atoms": 220, "positions_from_the_learned_potential_A": [[-7.66, -3.8, 7.21], [-6.38, -4.46, 6.99], [-6.38, -5.42, 8.22], [-7.66, -6.3, 8.24], [-7.66, -7.22, 9.56], [-6.38, -4.51, 9.54], [-6.38, -5.42, 10.81], [-7.66, -6.32, 10.81], [-7.66, -3.61, 12.09], [-6.38, -4.51, 12.09], [-6.38, -5.42, 13.36], [-7.66, -6.32, 13.36], [-7.66, -7.22, 14.64], [-6.38, -4.51, 14.64], [-6.38, -5.42, 15.92], [-7.66, -6.32, 15.92], [-7.66, -7.23, 17.16], [-6.38, -4.51, 17.19], [-6.38, -5.42, 18.5], [-7.66, -6.29, 18.49], [-7.66, -7.4, 19.51], [-6.38, -4.45, 19.75], [-7.66, -0.19, 7.21], [-6.38, -0.85, 6.99], [-6.38, -1.81, 8.22], [-7.66, -2.69, 8.24], [-7.66, -3.61, 9.56], [-6.38, -0.9, 9.54], [-6.38, -1.81, 10.81], [-7.66, -2.71, 10.81], [-7.66, -0.0, 12.09], [-6.38, -0.9, 12.09], [-6.38, -1.81, 13.36], [-7.66, -2.71, 13.36], [-7.66, -3.61, 14.64], [-6.38, -0.9, 14.64], [-6.38, -1.81, 15.92], [-7.66, -2.71, 15.92], [-7.66, -3.61, 17.16], [-6.38, -0.9, 17.19], [-6.38, -1.8, 18.5], [-7.66, -2.68, 18.5], [-7.66, -3.79, 19.51], [-6.38, -0.83, 19.74], [-7.66, 3.42, 7.21], [-6.38, 2.76, 6.99], [-6.38, 1.8, 8.22], [-7.66, 0.92, 8.24], [-7.66, -0.0, 9.56], [-6.38, 2.71, 9.54], [-6.38, 1.81, 10.81], [-7.66, 0.9, 10.81], [-0.0, -0.0, 12.09], [-6.38, 2.71, 12.09], [-6.38, 1.81, 13.36], [-7.66, 0.9, 13.36], [-7.66, 0.0, 14.64], [-6.38, 2.71, 14.64], [-6.38, 1.81, 15.92], [-7.66, 0.9, 15.92], [-7.66, -0.0, 17.16], [-6.39, 2.71, 17.19], [-6.38, 1.81, 18.5], [-7.66, 0.93, 18.49], [-7.66, -0.18, 19.51], [-6.38, 2.78, 19.74], [-5.11, -3.8, 7.21], [-3.83, -4.46, 6.99], [-3.83, -5.42, 8.22], [-5.11, -6.3, 8.24], [-5.11, -7.22, 9.56], [-3.83, -4.51, 9.54], [-3.83, -5.42, 10.81], [-5.11, -6.32, 10.81], [-5.11, -3.61, 12.09], [-3.83, -4.51, 12.09], [-3.83, -5.42, 13.36], [-5.11, -6.32, 13.36], [-5.11, -7.22, 14.64], [-3.83, -4.51, 14.64], [-3.83, -5.42, 15.92], [-5.11, -6.32, 15.92], [-5.11, -7.22, 17.17], [-3.83, -4.51, 17.19], [-3.83, -5.41, 18.5], [-5.1, -6.29, 18.5], [-5.11, -7.39, 19.53], [-3.83, -4.45, 19.74], [-5.11, -0.19, 7.21], [-3.83, -0.85, 6.99], [-3.83, -1.81, 8.22], [-5.11, -2.69, 8.24], [-5.11, -3.61, 9.56], [-3.83, -0.9, 9.54], [-3.83, -1.81, 10.81], [-5.11, -2.71, 10.81], [-5.11, -0.0, 12.09], [-3.83, -0.9, 12.09], [-3.83, -1.81, 13.36], [-5.11, -2.71, 13.36], [-5.11, -3.61, 14.64], [-3.83, -0.9, 14.64], [-3.83, -1.81, 15.92], [-5.11, -2.71, 15.92], [-5.11, -3.61, 17.17], [-3.83, -0.9, 17.2], [-3.84, -1.81, 18.5], [-5.11, -2.69, 18.5], [-5.11, -3.79, 19.52], [-3.84, -0.84, 19.74], [-7.66, -7.41, 7.21], [-6.38, -8.07, 6.99], [-3.83, 1.8, 8.22], [-5.11, 0.92, 8.24], [-5.11, -0.0, 9.56], [-6.38, -8.13, 9.54], [-3.83, 1.81, 10.81], [-5.11, 0.9, 10.81], [-7.66, -7.22, 12.09], [-6.38, -8.12, 12.09], [-3.83, 1.81, 13.36], [-5.11, 0.9, 13.36], [-5.11, 0.0, 14.64], [-6.38, -8.12, 14.64], [-3.83, 1.81, 15.92], [-5.11, 0.9, 15.92], [-5.11, -0.0, 17.17], [-6.38, -8.12, 17.19], [-3.83, 1.8, 18.5], [-5.11, 0.93, 18.5], [-5.11, -0.17, 19.51], [-6.39, -8.07, 19.74], [-2.55, -3.8, 7.21], [-1.28, -4.46, 6.99], [-8.94, -1.81, 8.22], [-2.55, -6.3, 8.24], [-2.55, -7.22, 9.56], [-1.28, -4.51, 9.54], [-8.94, -1.81, 10.81], [-2.55, -6.32, 10.81], [-2.55, -3.61, 12.09], [-1.28, -4.51, 12.09], [-8.94, -1.81, 13.36], [-2.55, -6.32, 13.36], [-2.55, -7.22, 14.64], [-1.28, -4.51, 14.64], [-1.28, -5.42, 15.92], [-2.55, -6.32, 15.92], [-2.55, -7.22, 17.16], [-1.28, -4.51, 17.19], [-8.94, -1.81, 18.5], [-2.55, -6.29, 18.49], [-2.56, -7.4, 19.51], [-1.28, -4.45, 19.73], [-2.55, -0.19, 7.21], [-1.28, -0.85, 6.99], [-1.28, -1.81, 8.22], [-2.55, -2.69, 8.24], [-2.55, -3.61, 9.56], [-1.28, -0.9, 9.54], [-1.28, -1.81, 10.81], [-2.55, -2.71, 10.81], [-2.55, -0.0, 12.09], [-1.28, -0.9, 12.09], [-1.28, -1.81, 13.36], [-2.55, -2.71, 13.36], [-2.55, -3.61, 14.64], [-1.28, -0.9, 14.64], [-1.28, -1.81, 15.92], [-2.55, -2.71, 15.92], [-2.55, -3.61, 17.16], [-1.27, -0.9, 17.19], [-1.28, -1.81, 18.49], [-2.56, -2.68, 18.5], [-2.56, -3.78, 19.52], [-1.28, -0.84, 19.74], [-5.11, -7.41, 7.21], [-3.83, -8.07, 6.99], [-3.83, -9.03, 8.22], [-2.55, 0.92, 8.24], [-2.55, -0.0, 9.56], [-3.83, -8.13, 9.54], [-3.83, -9.03, 10.81], [-2.55, 0.9, 10.81], [-5.11, -7.22, 12.09], [-3.83, -8.12, 12.09], [-3.83, -9.03, 13.36], [-2.55, 0.9, 13.36], [-2.55, 0.0, 14.64], [-3.83, -8.12, 14.64], [-3.83, -9.03, 15.92], [-2.55, 0.9, 15.92], [-2.55, -0.0, 17.17], [-3.83, -8.13, 17.19], [-3.83, -9.03, 18.5], [-2.55, 0.93, 18.5], [-2.56, -0.18, 19.52], [-3.83, -8.07, 19.74], [-2.55, -7.41, 7.21], [-8.94, -4.46, 6.99], [-8.94, -5.42, 8.22], [-2.55, -9.91, 8.24], [-7.66, 3.61, 9.56], [-8.94, -4.51, 9.54], [-8.94, -5.42, 10.81], [-2.55, -9.93, 10.81], [-2.55, -7.22, 12.09], [-8.94, -4.51, 12.09], [-8.94, -5.42, 13.36], [-2.55, -9.93, 13.36], [0.0, 0.0, 14.64], [-8.94, -4.51, 14.64], [-8.94, -5.42, 15.92], [-2.55, -9.93, 15.92], [-7.66, 3.61, 17.16], [-8.93, -4.51, 17.19], [-8.94, -5.41, 18.5], [-2.55, -9.9, 18.49], [-7.66, 3.43, 19.51], [-8.94, -4.45, 19.74], [-5.23, -0.06, 36.21], [-2.81, 0.14, 34.65], [-3.79, -2.09, 32.24], [-1.37, -1.91, 30.7], [-2.8, 0.11, 28.35], [-3.78, -2.11, 26.8], [-5.17, -0.13, 24.36], [-2.72, 0.08, 22.85], [-4.8, -4.27, 36.21], [-2.39, -4.08, 34.65], [-3.36, -6.3, 32.24], [-8.6, -2.51, 30.7], [-2.37, -4.11, 28.35], [-3.35, -6.32, 26.8], [-4.76, -4.35, 24.4], [-2.34, -4.14, 22.86], [-4.38, -8.48, 36.21], [-1.96, -8.29, 34.65], [-2.93, -10.52, 32.24], [-8.18, -6.72, 30.7], [-9.6, -4.71, 28.35], [-2.93, -10.54, 26.8], [-4.33, -8.54, 24.42], [-9.59, -4.77, 22.83], [-1.4, -1.86, 36.21], [-6.64, 1.94, 34.65], [-7.62, -0.29, 32.24], [-5.2, -0.1, 30.7], [-6.62, 1.91, 28.35], [-7.61, -0.31, 26.8], [-1.33, -1.93, 24.41], [-6.6, 1.85, 22.8], [-8.63, -2.46, 36.21], [-6.21, -2.27, 34.65], [-7.19, -4.5, 32.24], [-4.77, -4.31, 30.7], [-6.2, -2.3, 28.35], [-7.18, -4.52, 26.8], [-8.57, -2.55, 24.37], [-6.14, -2.36, 22.81], [-8.21, -6.68, 36.21], [-5.79, -6.48, 34.65], [-6.76, -8.71, 32.24], [-4.35, -8.52, 30.7], [-5.77, -6.51, 28.35], [-6.76, -8.73, 26.8], [-8.14, -6.77, 24.35], [-5.71, -6.56, 22.82]], "relaxed_positions_A": [[-7.66, -3.8, 7.21], [-6.38, -4.46, 6.99], [-6.38, -5.42, 8.22], [-7.66, -6.3, 8.24], [-7.66, -7.22, 9.56], [-6.38, -4.51, 9.54], [-6.38, -5.42, 10.81], [-7.66, -6.32, 10.81], [-7.66, -3.61, 12.09], [-6.38, -4.51, 12.09], [-6.38, -5.42, 13.36], [-7.66, -6.32, 13.36], [-7.66, -7.22, 14.64], [-6.38, -4.51, 14.64], [-6.38, -5.42, 15.92], [-7.66, -6.32, 15.92], [-7.66, -7.23, 17.17], [-6.38, -4.52, 17.19], [-6.38, -5.43, 18.52], [-7.66, -6.3, 18.49], [-7.66, -7.4, 19.52], [-6.38, -4.46, 19.74], [-7.66, -0.19, 7.21], [-6.38, -0.85, 6.99], [-6.38, -1.81, 8.22], [-7.66, -2.69, 8.24], [-7.66, -3.61, 9.56], [-6.38, -0.9, 9.54], [-6.38, -1.81, 10.81], [-7.66, -2.71, 10.81], [-7.66, 0.0, 12.09], [-6.38, -0.9, 12.09], [-6.38, -1.81, 13.36], [-7.66, -2.71, 13.36], [-7.66, -3.61, 14.64], [-6.38, -0.9, 14.64], [-6.38, -1.81, 15.92], [-7.66, -2.71, 15.92], [-7.66, -3.62, 17.18], [-6.38, -0.91, 17.19], [-6.38, -1.82, 18.52], [-7.66, -2.69, 18.5], [-7.66, -3.79, 19.52], [-6.38, -0.85, 19.73], [-7.66, 3.42, 7.21], [-6.38, 2.76, 6.99], [-6.38, 1.8, 8.22], [-7.66, 0.92, 8.24], [-7.66, -0.0, 9.56], [-6.38, 2.71, 9.54], [-6.38, 1.81, 10.81], [-7.66, 0.9, 10.81], [0.0, 0.0, 12.09], [-6.38, 2.71, 12.09], [-6.38, 1.81, 13.36], [-7.66, 0.9, 13.36], [-7.66, 0.0, 14.64], [-6.38, 2.71, 14.64], [-6.38, 1.81, 15.92], [-7.66, 0.9, 15.92], [-7.66, -0.01, 17.18], [-6.38, 2.7, 17.18], [-6.38, 1.8, 18.51], [-7.66, 0.92, 18.5], [-7.66, -0.18, 19.52], [-6.38, 2.77, 19.73], [-5.11, -3.8, 7.21], [-3.83, -4.46, 6.99], [-3.83, -5.42, 8.22], [-5.11, -6.3, 8.24], [-5.11, -7.22, 9.56], [-3.83, -4.51, 9.54], [-3.83, -5.42, 10.81], [-5.11, -6.32, 10.81], [-5.11, -3.61, 12.09], [-3.83, -4.51, 12.09], [-3.83, -5.42, 13.36], [-5.11, -6.32, 13.36], [-5.11, -7.22, 14.64], [-3.83, -4.51, 14.64], [-3.83, -5.42, 15.92], [-5.11, -6.32, 15.92], [-5.1, -7.23, 17.18], [-3.83, -4.52, 17.19], [-3.83, -5.42, 18.52], [-5.1, -6.3, 18.5], [-5.11, -7.4, 19.54], [-3.83, -4.46, 19.74], [-5.11, -0.19, 7.21], [-3.83, -0.85, 6.99], [-3.83, -1.81, 8.22], [-5.11, -2.69, 8.24], [-5.11, -3.61, 9.56], [-3.83, -0.9, 9.54], [-3.83, -1.81, 10.81], [-5.11, -2.71, 10.81], [-5.11, 0.0, 12.09], [-3.83, -0.9, 12.09], [-3.83, -1.81, 13.36], [-5.11, -2.71, 13.36], [-5.11, -3.61, 14.64], [-3.83, -0.9, 14.64], [-3.83, -1.81, 15.92], [-5.11, -2.71, 15.92], [-5.11, -3.62, 17.18], [-3.83, -0.91, 17.19], [-3.83, -1.82, 18.52], [-5.11, -2.69, 18.5], [-5.11, -3.79, 19.53], [-3.83, -0.85, 19.74], [-7.66, -7.41, 7.21], [-6.38, -8.07, 6.99], [-3.83, 1.8, 8.22], [-5.11, 0.92, 8.24], [-5.11, -0.0, 9.56], [-6.38, -8.13, 9.54], [-3.83, 1.81, 10.81], [-5.11, 0.9, 10.81], [-7.66, -7.22, 12.09], [-6.38, -8.12, 12.09], [-3.83, 1.81, 13.36], [-5.11, 0.9, 13.36], [-5.11, 0.0, 14.64], [-6.38, -8.12, 14.64], [-3.83, 1.81, 15.92], [-5.11, 0.9, 15.92], [-5.11, -0.01, 17.18], [-6.38, -8.13, 17.19], [-3.83, 1.8, 18.52], [-5.11, 0.92, 18.5], [-5.1, -0.19, 19.53], [-6.39, -8.07, 19.74], [-2.55, -3.8, 7.21], [-1.28, -4.46, 6.99], [-8.94, -1.81, 8.22], [-2.55, -6.3, 8.24], [-2.55, -7.22, 9.56], [-1.28, -4.51, 9.54], [-8.94, -1.81, 10.81], [-2.55, -6.32, 10.81], [-2.55, -3.61, 12.09], [-1.28, -4.51, 12.09], [-8.94, -1.81, 13.36], [-2.55, -6.32, 13.36], [-2.55, -7.22, 14.64], [-1.28, -4.51, 14.64], [-1.28, -5.42, 15.92], [-2.55, -6.32, 15.92], [-2.55, -7.23, 17.18], [-1.28, -4.52, 17.19], [-8.94, -1.82, 18.52], [-2.56, -6.3, 18.5], [-2.55, -7.41, 19.52], [-1.27, -4.46, 19.74], [-2.55, -0.19, 7.21], [-1.28, -0.85, 6.99], [-1.28, -1.81, 8.22], [-2.55, -2.69, 8.24], [-2.55, -3.61, 9.56], [-1.28, -0.9, 9.54], [-1.28, -1.81, 10.81], [-2.55, -2.71, 10.81], [-2.55, 0.0, 12.09], [-1.28, -0.9, 12.09], [-1.28, -1.81, 13.36], [-2.55, -2.71, 13.36], [-2.55, -3.61, 14.64], [-1.28, -0.9, 14.64], [-1.28, -1.81, 15.92], [-2.55, -2.71, 15.92], [-2.55, -3.62, 17.18], [-1.28, -0.91, 17.19], [-1.27, -1.82, 18.52], [-2.55, -2.69, 18.5], [-2.55, -3.79, 19.54], [-1.27, -0.85, 19.74], [-5.11, -7.41, 7.21], [-3.83, -8.07, 6.99], [-3.83, -9.03, 8.22], [-2.55, 0.92, 8.24], [-2.55, -0.0, 9.56], [-3.83, -8.13, 9.54], [-3.83, -9.03, 10.81], [-2.55, 0.9, 10.81], [-5.11, -7.22, 12.09], [-3.83, -8.12, 12.09], [-3.83, -9.03, 13.36], [-2.55, 0.9, 13.36], [-2.55, 0.0, 14.64], [-3.83, -8.12, 14.64], [-3.83, -9.03, 15.92], [-2.55, 0.9, 15.92], [-2.55, -0.01, 17.18], [-3.83, -8.13, 17.19], [-3.83, -9.04, 18.52], [-2.56, 0.92, 18.5], [-2.55, -0.18, 19.54], [-3.83, -8.07, 19.74], [-2.55, -7.41, 7.21], [-8.94, -4.46, 6.99], [-8.94, -5.42, 8.22], [-2.55, -9.91, 8.24], [-7.66, 3.61, 9.56], [-8.94, -4.51, 9.54], [-8.94, -5.42, 10.81], [-2.55, -9.93, 10.81], [-2.55, -7.22, 12.09], [-8.94, -4.51, 12.09], [-8.94, -5.42, 13.36], [-2.55, -9.93, 13.36], [0.0, 0.0, 14.64], [-8.94, -4.51, 14.64], [-8.94, -5.42, 15.92], [-2.55, -9.93, 15.92], [-7.66, 3.6, 17.18], [-8.93, -4.52, 17.19], [-8.93, -5.43, 18.52], [-2.55, -9.91, 18.49], [-7.66, 3.43, 19.52], [-8.93, -4.46, 19.73], [-5.23, -0.07, 36.38], [-2.81, 0.12, 34.82], [-3.78, -2.1, 32.42], [-1.37, -1.92, 30.87], [-2.79, 0.1, 28.53], [-3.78, -2.12, 26.97], [-5.16, -0.15, 24.55], [-2.72, 0.11, 23.04], [-4.8, -4.28, 36.38], [-2.38, -4.09, 34.82], [-3.36, -6.32, 32.42], [-8.6, -2.52, 30.87], [-2.37, -4.12, 28.53], [-3.35, -6.33, 26.97], [-4.75, -4.34, 24.6], [-2.33, -4.09, 23.06], [-4.38, -8.49, 36.38], [-1.96, -8.3, 34.82], [-2.93, -10.53, 32.42], [-8.18, -6.73, 30.87], [-9.6, -4.72, 28.53], [-2.92, -10.54, 26.97], [-4.33, -8.53, 24.64], [-9.6, -4.75, 23.05], [-1.4, -1.87, 36.38], [-6.64, 1.93, 34.82], [-7.61, -0.3, 32.42], [-5.2, -0.11, 30.87], [-6.62, 1.9, 28.53], [-7.61, -0.31, 26.97], [-1.33, -1.9, 24.62], [-6.61, 1.82, 23.01], [-8.63, -2.47, 36.38], [-6.21, -2.28, 34.82], [-7.19, -4.51, 32.42], [-4.77, -4.32, 30.87], [-6.2, -2.31, 28.53], [-7.19, -4.53, 26.96], [-8.55, -2.52, 24.56], [-6.13, -2.36, 22.99], [-8.21, -6.69, 36.38], [-5.79, -6.49, 34.82], [-6.76, -8.72, 32.42], [-4.35, -8.54, 30.87], [-5.77, -6.52, 28.53], [-6.76, -8.74, 26.97], [-8.12, -6.77, 24.52], [-5.67, -6.55, 23.0]], "largest_force_eV_per_A": 0.144}, "notes_on_the_results": {"warnings": ["Sb has few states at its Fermi level, which its faces, strain or doping can therefore move, and it's calculated without spin–orbit coupling."]}, "run_times": ["structure search with the learned potential PET-MAD and D3 (268 atoms): 790 s on 16 vCPUs (Intel Xeon).", "r²SCAN+rVV10 potentials and edges of a bulk crystal in our DFT code (2 atoms): 5 s on 16 vCPUs (AMD EPYC).", "HSE06 band edges of a bulk crystal in our DFT code (2 atoms): 6 s on 16 vCPUs (AMD EPYC).", "r²SCAN+rVV10 relaxation of a slab in our DFT code, 3 runs (48 to 268 atoms): 30 to 1,937 s each on 16 vCPUs (Intel Xeon).", "r²SCAN+rVV10 single point of a slab in our DFT code, 2 runs (220 to 268 atoms): 200 to 929 s each on 60 vCPUs (Intel Xeon).", "r²SCAN+rVV10 single point of a slab in our DFT code (48 atoms): 163 s on 16 vCPUs (Intel Xeon)."]}